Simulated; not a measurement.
{"formula": "BaSrCmNbO6", "space_group": "P-1", "property": "altermagnetism and spin splitting", "method": {"name": "r²SCAN", "program": "dft", "known_error": "Its classing of a given order agreed with a second analysis for all 137 antiferromagnets in our tests, so it is as sure as the calculated order and structure."}, "notes": ["These values belong to the calculated collinear order, which may well not be the real one, and another order would have others.", "The values leave out spin–orbit coupling.", "The remaining notes are on the crystal's structure and ground state.", "Nearly all the compounds of Cm from which the hull is built are copies of like elements' compounds, so a missing competing phase is likelier than usual.", "The gap in r²SCAN is typically 20 to 30% too narrow, by our tests.", "With spin–orbit coupling a gap in r²SCAN is usually too narrow, so it needn't be nearer the real one than the gap without.", "r²SCAN can choose the wrong magnetic order, or give one to a crystal that really has none."], "caution": "The crystal's structure or ground state is in some doubt; see the notes after the results.", "values": {"is_altermagnet": false, "largest_spin_moment_within_a_sphere_μB": 6.32}, "structure": {"cell": {"a": 5.982, "b": 6.002, "c": 8.462, "alpha": 89.6, "beta": 89.62, "gamma": 89.74}, "sites": [["Ba", "2i", 0.0048, 0.5211, 0.2501], ["Sr", "2i", 0.4934, 0.0301, 0.2485], ["Cm", "1a", 0, 0, 0], ["Cm", "1h", 0.5, 0.5, 0.5], ["Nb", "1b", 0, 0, 0.5], ["Nb", "1e", 0.5, 0.5, 0], ["O", "2i", 0.0817, -0.0061, 0.7301], ["O", "2i", 0.2015, 0.261, 0.4681], ["O", "2i", 0.2353, 0.3022, 0.0258], ["O", "2i", 0.2616, 0.8008, 0.4511], ["O", "2i", 0.3097, 0.7702, 0.0467], ["O", "2i", 0.4382, 0.5409, 0.7696]], "relaxed_in": "r²SCAN", "starting_structure": "a guess, made by putting other elements into another crystal's structure, with its cell estimated from like compounds, by learned potentials and a fit to DFT's volumes"}, "ground_state": {"method": "r²SCAN", "program": "dft", "energy_above_hull_meV_per_atom": 13, "magnetic_order": "antiferromagnetic", "kind_of_order_is_decided_in_this_method": false}, "notes_on_the_results": {"notes": ["In the calculated order, spins are opposed in 1/3 of the Cm1–Cm2 pairs at 5.98 Å and in none of the Cm1–Cm1 pairs at 5.98 Å. An element's sites are numbered as they come in the structure. The real crystal's pattern can be another.", "It isn't an altermagnet, since a translation takes one spin's atoms to the other's, which makes the two spins' bands the same at every k-point. None of the orders that were searched is one.", "The remaining notes are on the crystal's structure and ground state.", "The magnetic order is undecided, since the lowest states are too close to rank with confidence.", "The gap depends on the order: in r²SCAN and on the same k-points, another state, with a net moment of 7.0 μB per formula unit, has a gap that is 0.30 eV narrower.", "The ground state's band edges weren't searched for again with spin–orbit coupling, so its gap with that may be too wide."]}}